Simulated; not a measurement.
{"material": "Fm-3m PtSn₂(110) on I-42m Cu₂CdGeTe₄(001)", "family": "metals on semiconductors and insulators", "design": {"substrate": "Cu2CdGeTe4", "film": "PtSn2", "fit": 1}, "method": "One abrupt interface between two stoichiometric slabs in vacuum, at 0 K, with the film strained to the substrate. Each crystal was relaxed beforehand in r²SCAN+rVV10 in VASP. The learned potential PET-MAD ranked its faces and endings, and with D3 chose the arrangement, and but for a ferromagnet set the film's thinning and inner displacements and each slab's far face, which DFT holds as they are. r²SCAN+rVV10 in our DFT code (PAW, 480 eV, dipole correction) relaxed up to 6 Å on each side of the interface, and the same atoms of each slab alone, for up to three pairs of endings. The values are those of the pair with the highest work of separation less what its two cuts cost in the potential. Band edges are those of the unstrained bulk crystals in HSE06, plus any spin–orbit shift from r²SCAN in VASP, lined up by the atoms' potentials in each slab's middle, and followed to the interface along any field there.", "check_against_measurements": {"summary": "The barriers were compared with published measurements on 249 pairs, whatever face was measured and with a pair's two barriers related by its measured gap, and were 0.45 eV off for electrons and 0.53 for holes (root mean square), with the largest misses on wide gaps. Their differences between two substrates under one metal beat predicting none, though for electrons only narrowly without the gaps of over 5 eV, but those between two metals on one substrate didn't: they were 0.44 eV off against 0.38, though 70% of those measured at 0.2 eV or more had the right sign. The works were compared with those of 62 pairs, mostly from liquid drops on ceramics or glass and then raised by 28% (the median by which the solid metals' calculated surface energies exceed their liquids' measured surface tensions), and were 0.76 J/m² too high on average, most of all on nitrides, SiC and diamond, and their differences were worse than predicting none (1.04 against 0.54 J/m²). The dipole is unchecked. Where two metals' barriers were calculated to differ by 0.65 eV or more, the measured difference was typically a third of that, so a ranking of metals is the calculation's, and may not hold in real contacts. The 25 electron barriers that were calculated at 0.6 eV or less, with 1.5 eV or more for holes, were 0.5 eV too low on average. About a fifth of the library was added after this comparison: most of its magnets, ordered alloys and semimetals, every crystal of over 24 atoms, and those with Pr, Nd or a noble gas. Eleven electron barriers with those metals, seven of them Cr's, were then 0.77 eV off, or 0.43 without Cr on BN, which was 2.2 eV too low. Three more were stopped unfinished.", "properties": {"electron barrier": {"bar": "missed, with an error in a change of substrate of 0.63 eV, against a bar of 0.40 and 1.31 for predicting no change", "least_change_taken_as_resolved": "0.65 eV"}, "hole barrier": {"bar": "missed, with an error in a change of substrate of 0.80 eV, against a bar of 0.40 and 1.71 for predicting no change", "least_change_taken_as_resolved": "0.8 eV"}}, "failed": {"a barrier's change between two metals on one substrate": "an error of 0.44 eV, against a bar of 0.40 and 0.38 for predicting no change", "work of separation": "an error in a change of 1.04 J/m², against a bar of 0.45 and 0.54 for predicting no change"}}, "warnings": ["Spin–orbit coupling may close or invert Cu₂CdGeTe₄'s gap, which these edges don't allow for, so they may be out by a few tenths of an eV.", "Nothing tests whether the two crystals would react, or whether this interface could be grown. Other faces, endings or oxygen contents can give very different values."], "caution": "Some of these results are doubtful; see the notes after them.", "substrate": {"formula": "Cu2CdGeTe4", "space_group": "I-42m", "lattice_lengths_A": [6.153, 6.153, 11.938], "face": "(001)", "cells_in_the_ending": 1, "outer_planes_before_relaxing": "Cu, Te₂ at 1.3 Å, CdGe at 3.0 Å", "hse06_gap_eV": 0.53, "spin_orbit_coupling_included": true, "bare_ionisation_energy_eV": 4.84, "bare_electron_affinity_eV": 4.32}, "film": {"formula": "PtSn2", "space_group": "Fm-3m", "lattice_lengths_A": [6.455, 6.455, 6.455], "face": "(110)", "cells_in_the_ending": 1, "outer_planes_before_relaxing": "PtSn₂, PtSn₂ at 2.3 Å", "bare_work_function_eV": 4.36}, "fit": "4 cells of PtSn₂(110) on 3 of Cu₂CdGeTe₄(001), with [1-10] along [110], in 113.6 Å² and 168 atoms; the film is strained by +1.1% and −4.7% in the plane and +2.7% along its normal", "values": {"electron_barrier_eV": 0.22, "hole_barrier_eV": 0.31, "work_of_separation_J_per_m2": 0.69, "shortest_distance_across_A": 2.53, "interface_dipole_eV": -0.17}, "standard_errors": {}, "definitions": {"electron_barrier_eV": "The substrate's conduction edge less the Fermi level.", "hole_barrier_eV": "The Fermi level less the substrate's valence edge.", "work_of_separation_J_per_m2": "The energy to part the interface into two relaxed slabs, with the film still strained.", "shortest_distance_across_A": "The shortest distance between an atom of the substrate and one of the film.", "interface_dipole_eV": "How far joining raises the film's levels against the substrate's, from where a common vacuum level puts them."}, "search": ["the learned potential PET-MAD, with D3's dispersion, relaxed 32 placings, and has a work of separation of 0.76 J/m² for this one", "Cu₂CdGeTe₄ ends, before relaxing and in one cell of its face, in Cu, Te₂ at 1.3 Å, CdGe at 3.0 Å", "PtSn₂ ends, before relaxing and in one cell of its face, in PtSn₂, PtSn₂ at 2.3 Å"], "other_endings": [], "bonding": "shortest distance across 2.53 Å (Pt–Cu, the film's atom first); contacts within 1.17 times their covalent radii and 0.7 Å of both atoms' shortest: Pt–Cu 1.8 per nm² at 2.53–2.54 Å, Sn–Cu 5.3 per nm² at 2.66–2.84 Å, Pt–Te 3.5 per nm² at 2.94–3.12 Å", "structure": {"cell_A": [[6.153, 6.153, 0.0], [-12.305, 6.153, 0.0], [0.0, 0.0, 50.4]], "symbols": "Cu Te Te Cd Ge Te Te Cu Cu Te Te Cd Ge Te Te Cu Cu Te Te Cd Ge Te Te Cu Cu Te Te Cd Ge Te Te Cu Cu Te Te Cd Ge Te Te Cu Cu Te Te Cd Ge Te Te Cu Cu Te Te Cd Ge Te Te Cu Cu Te Te Cd Ge Te Te Cu Cu Te Te Cd Ge Te Te Cu Cu Te Te Cd Ge Te Te Cu Cu Te Te Cd Ge Te Te Cu Cu Te Te Cd Ge Te Te Cu Pt Sn Sn Pt Sn Sn Pt Sn Sn Pt Sn Sn Pt Sn Sn Pt Sn Sn Pt Sn Sn Pt Sn Sn Pt Sn Sn Pt Sn Sn Pt Sn Sn Pt Sn Sn Pt Sn Sn Pt Sn Sn Pt Sn Sn Pt Sn Sn Pt Sn Sn Pt Sn Sn Pt Sn Sn Pt Sn Sn Pt Sn Sn Pt Sn Sn Pt Sn Sn Pt Sn Sn", "substrate_atoms": 96, "positions_from_the_learned_potential_A": [[-3.07, 6.18, 7.28], [-4.89, 10.75, 7.33], [-1.23, 7.74, 7.32], [-3.08, 9.22, 8.9], [-6.16, 6.15, 9.01], [-7.63, 4.69, 10.62], [-4.68, 7.61, 10.62], [-6.15, 9.23, 11.96], [-3.08, 6.15, 11.96], [-1.63, 7.78, 13.3], [-4.53, 10.68, 13.3], [-6.15, 6.15, 14.94], [-3.08, 9.23, 14.94], [-4.53, 7.78, 16.58], [-7.78, 4.53, 16.58], [-3.08, 6.15, 17.93], [-6.15, 9.23, 17.93], [-4.7, 10.85, 19.27], [-1.45, 7.6, 19.27], [-3.08, 9.23, 20.91], [-6.15, 6.15, 20.91], [-7.6, 4.7, 22.55], [-4.7, 7.6, 22.55], [-6.15, 9.23, 23.89], [-3.08, 6.15, 23.89], [-1.61, 7.77, 25.22], [-4.56, 10.69, 25.22], [-6.17, 6.11, 26.82], [-3.1, 9.21, 26.81], [-4.33, 7.54, 28.42], [-8.04, 4.72, 28.43], [-6.37, 3.22, 29.47], [-9.23, 6.18, 7.28], [1.26, 4.59, 7.33], [-7.38, 7.74, 7.32], [-9.23, 9.22, 8.9], [6.15, 6.15, 9.01], [4.67, 4.69, 10.62], [-10.83, 7.61, 10.62], [0.0, 3.08, 11.96], [-9.23, 6.15, 11.96], [-7.78, 7.78, 13.3], [1.63, 4.53, 13.3], [0.0, 0.0, 14.94], [3.08, 3.08, 14.94], [1.63, 1.63, 16.58], [4.53, 4.53, 16.58], [-9.23, 6.15, 17.93], [0.0, 3.08, 17.93], [1.45, 4.7, 19.27], [-7.6, 7.6, 19.27], [3.08, 3.08, 20.91], [0.0, 0.0, 20.91], [4.7, 4.7, 22.55], [1.45, 1.45, 22.55], [0.0, 3.08, 23.89], [-9.23, 6.15, 23.89], [-7.77, 7.77, 25.2], [1.6, 4.54, 25.3], [-6.14, 12.28, 26.95], [-9.19, 9.19, 26.9], [-10.66, 7.73, 28.68], [4.52, 4.53, 28.62], [-6.0, 9.03, 29.47], [3.08, 6.18, 7.28], [-4.89, 4.59, 7.33], [-1.23, 1.58, 7.32], [-3.08, 3.07, 8.9], [-0.0, 6.15, 9.01], [-1.48, 4.69, 10.62], [1.47, 7.61, 10.62], [-6.15, 3.08, 11.96], [3.08, 6.15, 11.96], [-1.63, 1.63, 13.3], [-4.53, 4.53, 13.3], [0.0, 6.15, 14.94], [-3.08, 3.08, 14.94], [1.63, 7.78, 16.58], [-1.63, 4.53, 16.58], [3.08, 6.15, 17.93], [-6.15, 3.08, 17.93], [-4.7, 4.7, 19.27], [-1.45, 1.45, 19.27], [-3.08, 3.08, 20.91], [0.0, 6.15, 20.91], [-1.45, 4.7, 22.55], [1.45, 7.6, 22.55], [-6.15, 3.08, 23.89], [3.08, 6.15, 23.89], [-1.6, 1.6, 25.28], [-4.5, 4.5, 25.22], [-0.02, 6.2, 26.94], [-3.06, 3.1, 26.92], [1.63, 7.79, 28.62], [-1.63, 4.62, 28.72], [0.66, 3.78, 29.58], [-1.61, 1.51, 42.82], [1.14, 1.84, 43.12], [-1.28, 4.25, 43.11], [-2.38, 5.35, 40.61], [-2.75, 2.65, 40.71], [-0.47, 0.37, 40.71], [-1.61, 1.51, 38.36], [1.12, 1.86, 38.36], [-1.26, 4.23, 38.36], [-2.38, 5.35, 36.02], [-2.73, 2.63, 36.02], [-0.49, 0.39, 36.01], [-1.58, 1.52, 33.8], [1.12, 1.85, 33.67], [-1.26, 4.23, 33.67], [-2.42, 5.33, 31.44], [-2.68, 2.56, 31.36], [-0.52, 0.45, 31.31], [-3.14, 9.2, 42.82], [-6.55, 3.38, 43.12], [-8.97, 5.79, 43.11], [-10.07, 6.89, 40.61], [-4.28, 10.34, 40.71], [-2.0, 8.06, 40.71], [-3.15, 9.2, 38.36], [-6.57, 3.4, 38.36], [-8.95, 5.77, 38.36], [-10.07, 6.89, 36.02], [-4.26, 10.32, 36.02], [-2.03, 8.08, 36.01], [-3.16, 9.2, 33.68], [-6.6, 3.41, 33.67], [-8.94, 5.76, 33.62], [-10.06, 6.89, 31.43], [-4.25, 10.31, 31.2], [-2.06, 8.08, 31.17], [1.47, 4.58, 42.82], [4.21, 4.92, 43.12], [1.8, 7.33, 43.11], [0.7, 8.43, 40.61], [0.33, 5.72, 40.71], [2.61, 3.44, 40.71], [1.47, 4.58, 38.36], [4.2, 4.93, 38.36], [1.82, 7.31, 38.36], [0.7, 8.43, 36.02], [0.35, 5.7, 36.02], [2.59, 3.46, 36.01], [1.46, 4.59, 33.78], [4.18, 4.98, 33.73], [1.86, 7.28, 33.74], [0.73, 8.36, 31.59], [0.33, 5.67, 31.38], [2.56, 3.47, 31.43], [-6.22, 6.12, 42.82], [-3.48, 6.45, 43.12], [-5.89, 8.87, 43.11], [-6.99, 9.97, 40.61], [-7.36, 7.26, 40.71], [-5.08, 4.98, 40.71], [-6.22, 6.12, 38.36], [-3.5, 6.47, 38.36], [-5.87, 8.85, 38.36], [-6.99, 9.97, 36.02], [-7.34, 7.24, 36.02], [-5.1, 5.0, 36.01], [-6.23, 6.12, 33.69], [-3.51, 6.48, 33.62], [-5.87, 8.83, 33.65], [-7.04, 10.02, 31.56], [-7.31, 7.21, 31.17], [-5.15, 5.0, 31.21]], "relaxed_positions_A": [[-3.07, 6.18, 7.28], [-4.89, 10.75, 7.33], [-1.23, 7.74, 7.32], [-3.08, 9.22, 8.9], [-6.16, 6.15, 9.01], [-7.63, 4.69, 10.62], [-4.68, 7.61, 10.62], [-6.15, 9.23, 11.96], [-3.08, 6.15, 11.96], [-1.63, 7.78, 13.3], [-4.53, 10.68, 13.3], [-6.15, 6.15, 14.94], [-3.08, 9.23, 14.94], [-4.53, 7.78, 16.58], [-7.78, 4.53, 16.58], [-3.08, 6.15, 17.93], [-6.15, 9.23, 17.93], [-4.7, 10.85, 19.27], [-1.45, 7.6, 19.27], [-3.08, 9.23, 20.91], [-6.15, 6.15, 20.91], [-7.6, 4.7, 22.55], [-4.7, 7.6, 22.55], [-6.15, 9.23, 23.89], [-3.08, 6.15, 23.89], [-1.61, 7.78, 25.21], [-4.56, 10.7, 25.22], [-6.17, 6.12, 26.74], [-3.1, 9.23, 26.82], [-4.35, 7.53, 28.39], [-8.0, 4.75, 28.41], [-6.4, 3.2, 29.47], [-9.23, 6.18, 7.28], [1.26, 4.59, 7.33], [-7.38, 7.74, 7.32], [-9.23, 9.22, 8.9], [6.15, 6.15, 9.01], [4.67, 4.69, 10.62], [-10.83, 7.61, 10.62], [0.0, 3.08, 11.96], [-9.23, 6.15, 11.96], [-7.78, 7.78, 13.3], [1.63, 4.53, 13.3], [0.0, 0.0, 14.94], [3.08, 3.08, 14.94], [1.63, 1.63, 16.58], [4.53, 4.53, 16.58], [-9.23, 6.15, 17.93], [0.0, 3.08, 17.93], [1.45, 4.7, 19.27], [-7.6, 7.6, 19.27], [3.08, 3.08, 20.91], [0.0, 0.0, 20.91], [4.7, 4.7, 22.55], [1.45, 1.45, 22.55], [0.0, 3.08, 23.89], [-9.23, 6.15, 23.89], [-7.79, 7.79, 25.18], [1.6, 4.55, 25.29], [-6.12, 12.31, 26.96], [-9.19, 9.2, 26.92], [-10.61, 7.72, 28.68], [4.54, 4.55, 28.64], [-6.0, 9.03, 29.47], [3.08, 6.18, 7.28], [-4.89, 4.59, 7.33], [-1.23, 1.58, 7.32], [-3.08, 3.07, 8.9], [-0.0, 6.15, 9.01], [-1.48, 4.69, 10.62], [1.47, 7.61, 10.62], [-6.15, 3.08, 11.96], [3.08, 6.15, 11.96], [-1.63, 1.63, 13.3], [-4.53, 4.53, 13.3], [0.0, 6.15, 14.94], [-3.08, 3.08, 14.94], [1.63, 7.78, 16.58], [-1.63, 4.53, 16.58], [3.08, 6.15, 17.93], [-6.15, 3.08, 17.93], [-4.7, 4.7, 19.27], [-1.45, 1.45, 19.27], [-3.08, 3.08, 20.91], [0.0, 6.15, 20.91], [-1.45, 4.7, 22.55], [1.45, 7.6, 22.55], [-6.15, 3.08, 23.89], [3.08, 6.15, 23.89], [-1.6, 1.61, 25.29], [-4.49, 4.5, 25.19], [-0.03, 6.2, 26.94], [-3.06, 3.11, 26.94], [1.62, 7.8, 28.62], [-1.63, 4.62, 28.73], [0.62, 3.71, 29.55], [-1.6, 1.51, 42.82], [1.14, 1.84, 43.11], [-1.27, 4.25, 43.11], [-2.37, 5.35, 40.61], [-2.74, 2.65, 40.7], [-0.46, 0.37, 40.7], [-1.6, 1.51, 38.36], [1.12, 1.86, 38.36], [-1.25, 4.23, 38.35], [-2.37, 5.35, 36.01], [-2.72, 2.63, 36.01], [-0.48, 0.39, 36.01], [-1.57, 1.51, 33.84], [1.12, 1.87, 33.69], [-1.26, 4.22, 33.68], [-2.41, 5.32, 31.47], [-2.68, 2.55, 31.4], [-0.53, 0.47, 31.3], [-3.14, 9.2, 42.82], [-6.55, 3.38, 43.11], [-8.96, 5.79, 43.11], [-10.06, 6.89, 40.61], [-4.28, 10.34, 40.7], [-2.0, 8.06, 40.7], [-3.14, 9.2, 38.36], [-6.57, 3.4, 38.36], [-8.94, 5.77, 38.35], [-10.06, 6.89, 36.01], [-4.26, 10.32, 36.01], [-2.02, 8.08, 36.01], [-3.15, 9.19, 33.71], [-6.58, 3.4, 33.65], [-8.94, 5.75, 33.63], [-10.07, 6.9, 31.48], [-4.25, 10.32, 31.19], [-2.07, 8.07, 31.16], [1.47, 4.58, 42.82], [4.22, 4.92, 43.11], [1.81, 7.33, 43.11], [0.71, 8.43, 40.61], [0.33, 5.72, 40.7], [2.62, 3.44, 40.7], [1.47, 4.58, 38.36], [4.2, 4.93, 38.36], [1.82, 7.31, 38.35], [0.7, 8.43, 36.01], [0.35, 5.7, 36.01], [2.59, 3.46, 36.01], [1.46, 4.6, 33.81], [4.18, 4.98, 33.72], [1.87, 7.28, 33.74], [0.74, 8.32, 31.56], [0.35, 5.65, 31.35], [2.54, 3.49, 31.42], [-6.22, 6.12, 42.82], [-3.47, 6.45, 43.11], [-5.89, 8.87, 43.11], [-6.98, 9.97, 40.61], [-7.36, 7.26, 40.7], [-5.08, 4.98, 40.7], [-6.22, 6.12, 38.36], [-3.49, 6.47, 38.36], [-5.87, 8.85, 38.35], [-6.99, 9.97, 36.01], [-7.34, 7.24, 36.01], [-5.1, 5.0, 36.01], [-6.22, 6.12, 33.73], [-3.51, 6.49, 33.64], [-5.88, 8.83, 33.63], [-7.07, 10.05, 31.53], [-7.32, 7.22, 31.21], [-5.15, 4.99, 31.23]], "largest_force_eV_per_A": 0.021}, "notes_on_the_results": {"known_limit": "An outer plane is only partly filled on Cu₂CdGeTe₄(001) (which keeps Cu of a plane of Cu₂). Such a face's bare levels may be far from a real surface's, and so may the line-up where the crystals hardly bond. Against measurements of liquid metals on crystals with a gap, this method's works of separation did worse than predicting no change. They are those of ideal, clean faces, and can be many times the measured ones, above all on diamond, SiC and nitrides. Our DFT code often warns that a k-mesh, which is shifted off Γ, lacks the crystal's symmetry. For 107 bulk crystals with that warning, the HSE06 gaps were within 0.1 eV of VASP's. Its effect on the slabs is untested. "}, "run_times": ["structure search with the learned potential PET-MAD and D3 (168 atoms): 201 s on 16 vCPUs (AMD EPYC).", "r²SCAN+rVV10 potentials and edges of a bulk crystal in our DFT code (8 atoms): 7 s on 16 vCPUs (AMD EPYC).", "HSE06 band edges of a bulk crystal in our DFT code (8 atoms): 37 s on 16 vCPUs (AMD EPYC).", "r²SCAN+rVV10 relaxation of a slab in our DFT code, 3 runs (72 to 168 atoms): 93 to 692 s each on 16 vCPUs (AMD EPYC).", "r²SCAN+rVV10 single point of a slab in our DFT code (168 atoms): 419 s on 60 vCPUs (AMD EPYC).", "r²SCAN+rVV10 single point of a slab in our DFT code, 2 runs (72 to 96 atoms): 168 to 305 s each on 16 vCPUs (Intel Xeon)."]}